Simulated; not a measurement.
{"formula": "Ba3LaInO6", "space_group": "R-3c", "property": "infrared spectrum", "method": {"name": "r²SCAN, from the harmonic vibrations at Γ and the Born charges", "program": "dft", "known_error": "In our tests of r²SCAN on 200 measured infrared and Raman lines of 41 crystals, half of the frequencies were within 1.6% and nine in ten within 7%, soft ones worst, but no intensity was compared with a measurement."}, "notes": ["By symmetry, the optical modes are 4A1g + 10Eg, seen in Raman spectra alone; 6A2u + 11Eu, seen in infrared spectra alone; and 5A1u + 6A2g, seen in neither.", "Only a few kinds of bond are examined in naming a mode's motion, so it may also stretch others.", "The lines are at their harmonic, transverse frequencies. Stability away from Γ wasn't calculated. Intensities are areas, averaged over directions and for a mole of the formula as it's written. A relative one has the largest as 100, and is null where symmetry forbids the line. Brackets give the direction of the field that is absorbed. Only the main shares of the kinetic energy are given.", "The remaining notes are on the crystal's structure and ground state.", "The gap in r²SCAN is typically 20 to 30% too narrow, by our tests."], "caution": "Some of these results are doubtful; see the notes after them.", "values": {"infrared_active_lines": 17, "strongest_line_cm-1": 223, "its_intensity_km_per_mol": 2643, "total_intensity_km_per_mol": 8154, "highest_polar_longitudinal_frequency_cm-1": 500, "lines": [{"frequency_cm-1": 69, "symmetry": "Eg", "relative_intensity": null, "raman_active": true, "kinetic_energy": "Ba 51%, La 43%"}, {"frequency_cm-1": 78, "symmetry": "A2g", "relative_intensity": null, "raman_active": false, "kinetic_energy": "Ba 95%"}, {"frequency_cm-1": 83, "symmetry": "Eu (⊥ c)", "relative_intensity": 0, "raman_active": false, "kinetic_energy": "Ba 91%"}, {"frequency_cm-1": 84, "symmetry": "A2u (∥ c)", "relative_intensity": 1, "raman_active": false, "kinetic_energy": "Ba 55%, La 26%"}, {"frequency_cm-1": 89, "symmetry": "A2u (∥ c)", "relative_intensity": 0, "raman_active": false, "kinetic_energy": "Ba 86%"}, {"frequency_cm-1": 89, "symmetry": "A1g", "relative_intensity": null, "raman_active": true, "kinetic_energy": "Ba 100%"}, {"frequency_cm-1": 89, "symmetry": "Eg", "relative_intensity": null, "raman_active": true, "kinetic_energy": "Ba 78%, La 19%"}, {"frequency_cm-1": 91, "symmetry": "Eu (⊥ c)", "relative_intensity": 0, "raman_active": false, "kinetic_energy": "Ba 62%, In 22%"}, {"frequency_cm-1": 106, "symmetry": "Eg", "relative_intensity": null, "raman_active": true, "kinetic_energy": "Ba 91%"}, {"frequency_cm-1": 109, "symmetry": "A2g", "relative_intensity": null, "raman_active": false, "kinetic_energy": "Ba 87%"}, {"frequency_cm-1": 117, "symmetry": "A1u", "relative_intensity": null, "raman_active": false, "kinetic_energy": "Ba 92%"}, {"frequency_cm-1": 120, "symmetry": "Eu (⊥ c)", "relative_intensity": 1, "raman_active": false, "kinetic_energy": "In 48%, La 30%, O 15%"}, {"frequency_cm-1": 133, "symmetry": "Eu (⊥ c)", "relative_intensity": 41, "raman_active": false, "kinetic_energy": "Ba 39%, In 27%, O 25%"}, {"frequency_cm-1": 144, "symmetry": "Eg", "relative_intensity": null, "raman_active": true, "kinetic_energy": "Ba 75%, La 15%"}, {"frequency_cm-1": 146, "symmetry": "Eu (⊥ c)", "relative_intensity": 6, "raman_active": false, "kinetic_energy": "Ba 42%, In 30%, La 17%"}, {"frequency_cm-1": 152, "symmetry": "A2u (∥ c)", "relative_intensity": 0, "raman_active": false, "kinetic_energy": "O 97%"}, {"frequency_cm-1": 159, "symmetry": "A2g", "relative_intensity": null, "raman_active": false, "kinetic_energy": "O 77%, La 21%"}, {"frequency_cm-1": 179, "symmetry": "A1g", "relative_intensity": null, "raman_active": true, "kinetic_energy": "O 100%"}, {"frequency_cm-1": 185, "symmetry": "A2g", "relative_intensity": null, "raman_active": false, "kinetic_energy": "La 60%, O 25%"}, {"frequency_cm-1": 193, "symmetry": "A1u", "relative_intensity": null, "raman_active": false, "kinetic_energy": "In 83%"}, {"frequency_cm-1": 202, "symmetry": "A1u", "relative_intensity": null, "raman_active": false, "kinetic_energy": "O 96%"}, {"frequency_cm-1": 214, "symmetry": "Eg", "relative_intensity": null, "raman_active": true, "kinetic_energy": "O 92%"}, {"frequency_cm-1": 223, "symmetry": "A2u (∥ c)", "relative_intensity": 100, "raman_active": false, "kinetic_energy": "O 68%, La 30%"}, {"frequency_cm-1": 225, "symmetry": "Eu (⊥ c)", "relative_intensity": 31, "raman_active": false, "kinetic_energy": "O 75%, In 19%"}, {"frequency_cm-1": 236, "symmetry": "Eg", "relative_intensity": null, "raman_active": true, "kinetic_energy": "O 87%"}, {"frequency_cm-1": 246, "symmetry": "Eu (⊥ c)", "relative_intensity": 1, "raman_active": false, "kinetic_energy": "O 85%"}, {"frequency_cm-1": 260, "symmetry": "A2u (∥ c)", "relative_intensity": 18, "raman_active": false, "kinetic_energy": "In 57%, La 22%, O 20%"}, {"frequency_cm-1": 278, "symmetry": "Eg", "relative_intensity": null, "raman_active": true, "kinetic_energy": "O 99%"}, {"frequency_cm-1": 304, "symmetry": "Eu (⊥ c)", "relative_intensity": 81, "raman_active": false, "kinetic_energy": "O 84%"}, {"frequency_cm-1": 315, "symmetry": "Eg", "relative_intensity": null, "raman_active": true, "kinetic_energy": "O 99%"}, {"frequency_cm-1": 324, "symmetry": "Eu (⊥ c)", "relative_intensity": 12, "raman_active": false, "kinetic_energy": "O 95%"}, {"frequency_cm-1": 328, "symmetry": "A2g", "relative_intensity": null, "raman_active": false, "kinetic_energy": "O 91%"}, {"frequency_cm-1": 351, "symmetry": "Eg", "relative_intensity": null, "raman_active": true, "kinetic_energy": "O 99%", "motion": "stretches In–O"}, {"frequency_cm-1": 363, "symmetry": "Eu (⊥ c)", "relative_intensity": 0, "raman_active": false, "kinetic_energy": "O 97%", "motion": "stretches In–O"}, {"frequency_cm-1": 373, "symmetry": "A1u", "relative_intensity": null, "raman_active": false, "kinetic_energy": "O 87%", "motion": "stretches In–O"}, {"frequency_cm-1": 400, "symmetry": "Eg", "relative_intensity": null, "raman_active": true, "kinetic_energy": "O 97%", "motion": "stretches In–O"}, {"frequency_cm-1": 404, "symmetry": "A2u (∥ c)", "relative_intensity": 2, "raman_active": false, "kinetic_energy": "O 96%", "motion": "stretches In–O"}, {"frequency_cm-1": 428, "symmetry": "Eu (⊥ c)", "relative_intensity": 12, "raman_active": false, "kinetic_energy": "O 97%", "motion": "stretches In–O"}, {"frequency_cm-1": 439, "symmetry": "A1g", "relative_intensity": null, "raman_active": true, "kinetic_energy": "O 100%"}, {"frequency_cm-1": 477, "symmetry": "A2g", "relative_intensity": null, "raman_active": false, "kinetic_energy": "O 99%", "motion": "stretches In–O"}, {"frequency_cm-1": 503, "symmetry": "A1u", "relative_intensity": null, "raman_active": false, "kinetic_energy": "O 100%"}, {"frequency_cm-1": 513, "symmetry": "A1g", "relative_intensity": null, "raman_active": true, "kinetic_energy": "O 100%", "motion": "stretches In–O"}]}, "structure": {"cell": {"a": 10.523, "c": 12.231}, "sites": [["Ba", "18e", 0.3638, 0, 0.25], ["La", "6a", 0, 0, 0.25], ["In", "6b", 0, 0, 0], ["O", "36f", 0.0207, 0.1761, 0.3883]], "relaxed_in": "r²SCAN", "starting_structure": "a guess, made by putting other elements into another crystal's structure, and relaxing or resizing it with learned potentials"}, "ground_state": {"method": "r²SCAN", "program": "dft", "energy_above_hull_meV_per_atom": 0, "magnetic_order": "none"}, "notes_on_the_results": {"notes": ["The second strongest line, at 304 cm⁻¹, is 81% as strong as the strongest, so a small error could make them change places.", "The Born charges, as means over directions and each element's atoms, are 2.70 for Ba, 3.85 for La, 3.15 for In and −2.52 for O. A line's dipole needn't follow from the mean Born charges, since their principal values run from 3.10 to 5.36 for La."]}, "run_times": {"this_property": ["r²SCAN DFPT Γ-point phonons, permittivity and Born charges with their ground state (22 atoms, 32 k-points, further k-points of its own for the field's response): 56 s on 16 vCPUs (AMD EPYC)."]}}